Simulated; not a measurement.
{"series": "Wet etching by F⁻, with 2 further water molecules: MH₂ with two M′H₃ groups, one of which leaves", "what_changes": "the elements M and M′", "about": "These values are gathered from the members' own records, and the series may have further members that aren't given here. A pair of members is compared in the methods that have both. The methods disagree on it if two put it in opposite orders, each by more than any stated margin, and it's otherwise too close to tell if one is within that margin. Signs are counted likewise. A percentage is null where the mean size is within the margin. Agreement between methods doesn't show that they're right.", "quantities": [{"quantity": "the free-energy barrier at 25 °C, in kJ/mol, as the largest rise from the separate reactants, their complex or an intermediate", "methods_and_checks": ["Each cluster is a free molecule, whose name gives the bond that breaks after a dash, or as atoms 1 and 2 of its SMILES, and one step's rate isn't a film's etch rate. The functionals' values are def2-TZVPD single points by PySCF 2.15.1, in SMD water unless another continuum is named, on B3LYP-D4's structures, which a learned potential proposed, and with B3LYP-D4's vibrations. Any CCSD(T) is Psi4 1.11's DLPNO, with MP2's correction to the basis limit and ωB97M-V's solvation. The separate reactants are the cluster alone, and the etchant with its waters, each at 1 mol/L but for water, which is pure. Every method's barrier is along the path whose top is the lowest found by ωB97M-V, though it may start from a minimum beside that path, and every method's highest free energy is on that same path, which needn't be the lowest by the other methods. These calculations missed their check against measurements. ωB97M-V's barriers are 13 kJ/mol (17%) off on average for molecules in water, and order 49 of 53 clearly different pairs rightly, but its differences are about as far off as the measured ones are large. Against films' etch rates it's 27 kJ/mol (30%) off for Si, Ge and their compounds, and 44 (54%) too low for metals' oxides. It orders only 24 of 35 clear pairs of films rightly, and wrongly makes nitride faster than silica in dilute HF, and Ge slower than Si in H₂O₂."], "members": [{"member": "SiH₂(SiH₃)–SiH₃", "note": "Associative. Its record lists a doubt.", "ωB97M-V": 80.7, "PBE0-D3(BJ)": 94.9, "r²SCAN-D4": 90.2, "LC-ωPBE-D3(BJ)": 106.6, "CCSD(T)": 91.3, "ωB97M-V in C-PCM": 77.7}, {"member": "SiH₂(GeH₃)–GeH₃", "note": "Associative. Its record lists a doubt.", "ωB97M-V": 63.2, "PBE0-D3(BJ)": 73.1, "r²SCAN-D4": 60.3, "LC-ωPBE-D3(BJ)": 81.7, "CCSD(T)": 72.2, "ωB97M-V in C-PCM": 54.8}, {"member": "GeH₂(SiH₃)–SiH₃", "note": "Direct.", "ωB97M-V": 152.9, "PBE0-D3(BJ)": 159.6, "r²SCAN-D4": 159.0, "LC-ωPBE-D3(BJ)": 172.4, "CCSD(T)": 172.4, "ωB97M-V in C-PCM": 151.1}, {"member": "GeH₂(GeH₃)–GeH₃", "note": "Direct.", "ωB97M-V": 141.9, "PBE0-D3(BJ)": 146.1, "r²SCAN-D4": 130.5, "LC-ωPBE-D3(BJ)": 155.8, "ωB97M-V in C-PCM": 135.5}], "agreement": {"margin": 4.0, "all methods": {"on_each_member's_sign": {"agree": 4, "disagree": 0}, "on_each_pair's_order": {"agree": 6, "disagree": 0}}, "PBE0-D3(BJ) against ωB97M-V": {"on_each_member's_sign": {"agree": 4, "disagree": 0}, "on_each_pair's_order": {"agree": 6, "disagree": 0}, "mean_difference": 8.75, "mean_absolute_difference_as_percent_of_the_mean_size": 8.0, "mean_absolute_difference_in_changes_between_members_as_percent_of_their_mean_size": 10.1}, "r²SCAN-D4 against ωB97M-V": {"on_each_member's_sign": {"agree": 4, "disagree": 0}, "on_each_pair's_order": {"agree": 6, "disagree": 0}, "mean_difference": 0.325, "mean_absolute_difference_as_percent_of_the_mean_size": 6.8, "mean_absolute_difference_in_changes_between_members_as_percent_of_their_mean_size": 21.7}, "LC-ωPBE-D3(BJ) against ωB97M-V": {"on_each_member's_sign": {"agree": 4, "disagree": 0}, "on_each_pair's_order": {"agree": 6, "disagree": 0}, "mean_difference": 19.4, "mean_absolute_difference_as_percent_of_the_mean_size": 17.7, "mean_absolute_difference_in_changes_between_members_as_percent_of_their_mean_size": 11.2}, "ωB97M-V in C-PCM against ωB97M-V": {"on_each_member's_sign": {"agree": 4, "disagree": 0}, "on_each_pair's_order": {"agree": 6, "disagree": 0}, "mean_difference": -4.9, "mean_absolute_difference_as_percent_of_the_mean_size": 4.5, "mean_absolute_difference_in_changes_between_members_as_percent_of_their_mean_size": 7.0}, "CCSD(T) against ωB97M-V": {"on_each_member's_sign": {"agree": 3, "disagree": 0}, "on_each_pair's_order": {"agree": 3, "disagree": 0}, "mean_difference": 13.0, "mean_absolute_difference_as_percent_of_the_mean_size": 13.2, "mean_absolute_difference_in_changes_between_members_as_percent_of_their_mean_size": 11.7}}}, {"quantity": "the path's highest free energy above the separate reactants at 25 °C, in kJ/mol", "methods_and_checks": ["Each cluster is a free molecule, whose name gives the bond that breaks after a dash, or as atoms 1 and 2 of its SMILES, and one step's rate isn't a film's etch rate. The functionals' values are def2-TZVPD single points by PySCF 2.15.1, in SMD water unless another continuum is named, on B3LYP-D4's structures, which a learned potential proposed, and with B3LYP-D4's vibrations. Any CCSD(T) is Psi4 1.11's DLPNO, with MP2's correction to the basis limit and ωB97M-V's solvation. The separate reactants are the cluster alone, and the etchant with its waters, each at 1 mol/L but for water, which is pure. Every method's barrier is along the path whose top is the lowest found by ωB97M-V, though it may start from a minimum beside that path, and every method's highest free energy is on that same path, which needn't be the lowest by the other methods. These calculations missed their check against measurements. ωB97M-V's barriers are 13 kJ/mol (17%) off on average for molecules in water, and order 49 of 53 clearly different pairs rightly, but its differences are about as far off as the measured ones are large. Against films' etch rates it's 27 kJ/mol (30%) off for Si, Ge and their compounds, and 44 (54%) too low for metals' oxides. It orders only 24 of 35 clear pairs of films rightly, and wrongly makes nitride faster than silica in dilute HF, and Ge slower than Si in H₂O₂."], "members": [{"member": "SiH₂(SiH₃)–SiH₃", "ωB97M-V": 80.7, "PBE0-D3(BJ)": 94.9, "r²SCAN-D4": 90.2, "LC-ωPBE-D3(BJ)": 106.6, "CCSD(T)": 91.3, "ωB97M-V in C-PCM": 77.7}, {"member": "SiH₂(GeH₃)–GeH₃", "ωB97M-V": 63.2, "PBE0-D3(BJ)": 73.1, "r²SCAN-D4": 60.3, "LC-ωPBE-D3(BJ)": 81.7, "CCSD(T)": 72.2, "ωB97M-V in C-PCM": 54.8}, {"member": "GeH₂(SiH₃)–SiH₃", "ωB97M-V": 152.9, "PBE0-D3(BJ)": 159.6, "r²SCAN-D4": 159.0, "LC-ωPBE-D3(BJ)": 172.4, "CCSD(T)": 172.4, "ωB97M-V in C-PCM": 151.1}, {"member": "GeH₂(GeH₃)–GeH₃", "ωB97M-V": 141.9, "PBE0-D3(BJ)": 146.1, "r²SCAN-D4": 130.5, "LC-ωPBE-D3(BJ)": 155.8, "ωB97M-V in C-PCM": 135.5}], "agreement": {"margin": 4.0, "all methods": {"on_each_member's_sign": {"agree": 4, "disagree": 0}, "on_each_pair's_order": {"agree": 6, "disagree": 0}}, "PBE0-D3(BJ) against ωB97M-V": {"on_each_member's_sign": {"agree": 4, "disagree": 0}, "on_each_pair's_order": {"agree": 6, "disagree": 0}, "mean_difference": 8.75, "mean_absolute_difference_as_percent_of_the_mean_size": 8.0, "mean_absolute_difference_in_changes_between_members_as_percent_of_their_mean_size": 10.1}, "r²SCAN-D4 against ωB97M-V": {"on_each_member's_sign": {"agree": 4, "disagree": 0}, "on_each_pair's_order": {"agree": 6, "disagree": 0}, "mean_difference": 0.325, "mean_absolute_difference_as_percent_of_the_mean_size": 6.8, "mean_absolute_difference_in_changes_between_members_as_percent_of_their_mean_size": 21.7}, "LC-ωPBE-D3(BJ) against ωB97M-V": {"on_each_member's_sign": {"agree": 4, "disagree": 0}, "on_each_pair's_order": {"agree": 6, "disagree": 0}, "mean_difference": 19.4, "mean_absolute_difference_as_percent_of_the_mean_size": 17.7, "mean_absolute_difference_in_changes_between_members_as_percent_of_their_mean_size": 11.2}, "ωB97M-V in C-PCM against ωB97M-V": {"on_each_member's_sign": {"agree": 4, "disagree": 0}, "on_each_pair's_order": {"agree": 6, "disagree": 0}, "mean_difference": -4.9, "mean_absolute_difference_as_percent_of_the_mean_size": 4.5, "mean_absolute_difference_in_changes_between_members_as_percent_of_their_mean_size": 7.0}, "CCSD(T) against ωB97M-V": {"on_each_member's_sign": {"agree": 3, "disagree": 0}, "on_each_pair's_order": {"agree": 3, "disagree": 0}, "mean_difference": 13.0, "mean_absolute_difference_as_percent_of_the_mean_size": 13.2, "mean_absolute_difference_in_changes_between_members_as_percent_of_their_mean_size": 11.7}}}]}